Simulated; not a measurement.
{"material": "Pm-3m PdCu₃(100) on P4/nmm BaHfN₂(001)", "family": "metals on semiconductors and insulators", "design": {"substrate": "BaHfN2", "film": "PdCu3", "fit": 1}, "method": "One abrupt interface between two stoichiometric slabs in vacuum, at 0 K, with the film strained to the substrate. Indices are on the axes of each space group's standard setting. Each crystal was relaxed beforehand in r²SCAN+rVV10 in VASP. The learned potential PET-MAD ranked its faces and endings, and with D3 chose the arrangement, and but for magnetic metals and some other magnets set the film's thinning and inner displacements and each slab's far face, which DFT holds as they are. r²SCAN+rVV10 in our DFT code (PAW, 480 eV, dipole correction) relaxed up to 6 Å on each side of the interface, and the same atoms of each slab alone, for up to three pairs of endings. The values are those of the pair with the highest work of separation less the cost of its two cuts, which is the potential's less what the bare slabs gain in DFT. Band edges are those of the unstrained bulk crystals in HSE06, plus any spin–orbit shift from r²SCAN in VASP, lined up by the atoms' potentials in each slab's middle, and followed to the interface along any field there.", "check_against_measurements": {"summary": "The barriers were compared with published measurements on 249 pairs, whatever face was measured and with a pair's two barriers related by its measured gap, and were 0.45 eV off for electrons and 0.53 for holes (root mean square), with the largest misses on wide gaps. Their differences between two substrates under one metal beat predicting none, though for electrons only narrowly without the gaps of over 5 eV, but those between two metals on one substrate didn't: they were 0.44 eV off against 0.38, though 70% of those measured at 0.2 eV or more had the right sign. The works were compared with those of 62 pairs, mostly from liquid drops on ceramics or glass and then raised by 28% (the median by which the solid metals' calculated surface energies exceed their liquids' measured surface tensions), and were 0.76 J/m² too high on average, most of all on nitrides, SiC and diamond, and their differences were worse than predicting none (1.04 against 0.54 J/m²). The dipole is unchecked. Where two metals' barriers were calculated to differ by 0.65 eV or more, the measured difference was typically a third of that, so a ranking of metals is the calculation's, and may not hold in real contacts. The 25 electron barriers that were calculated at 0.6 eV or less, with 1.5 eV or more for holes, were 0.5 eV too low on average. About a fifth of the library was added after this comparison: most of its magnets, ordered alloys and semimetals, every crystal of over 24 atoms, and those with Pr, Nd or a noble gas. Eleven electron barriers with those metals, seven of them Cr's, were then 0.77 eV off, or 0.43 without Cr on BN, which was 2.2 eV too low. Three more were stopped unfinished.", "properties": {"electron barrier": {"bar": "missed, with an error in a change of substrate of 0.63 eV, against a bar of 0.40 and 1.31 for predicting no change", "least_change_taken_as_resolved": "0.65 eV"}, "hole barrier": {"bar": "missed, with an error in a change of substrate of 0.80 eV, against a bar of 0.40 and 1.71 for predicting no change", "least_change_taken_as_resolved": "0.8 eV"}}, "failed": {"a barrier's change between two metals on one substrate": "an error of 0.44 eV, against a bar of 0.40 and 0.38 for predicting no change", "work of separation": "an error in a change of 1.04 J/m², against a bar of 0.45 and 0.54 for predicting no change"}}, "known_limit": "Against measurements of liquid metals on crystals with a gap, this method's works of separation did worse than predicting no change. They are those of ideal, clean faces, and can be many times the measured ones, above all on diamond, SiC and nitrides.", "warnings": ["Nothing tests how far the two crystals would react in time, or whether this interface could be grown. Other faces, endings or oxygen contents can give very different values."], "substrate": {"formula": "BaHfN2", "space_group": "P4/nmm", "lattice_lengths_A": [4.123, 4.123, 8.356], "face": "(001)", "cells_in_the_ending": 1, "outer_planes_before_relaxing": "BaN, Hf at 2.2 Å, N₂ at 2.9 Å", "on_the_relaxed_bare_face": "each element's outermost atom lies at a depth of 0.0 Å for Ba, 0.3 Å for N and 2.3 Å for Hf", "hse06_gap_eV": 2.14, "r2scan_rvv10_gap_without_spin_orbit_coupling_eV": 1.6, "spin_orbit_coupling_included": true, "bare_ionisation_energy_eV": 2.51, "bare_electron_affinity_eV": 0.37}, "film": {"formula": "PdCu3", "space_group": "Pm-3m", "lattice_lengths_A": [3.665, 3.665, 3.665], "face": "(100)", "cells_in_the_ending": 1, "outer_planes_before_relaxing": "PdCu, Cu₂ at 1.8 Å", "on_the_relaxed_bare_face": "each element's outermost atom lies at a depth of 0.0 Å for Pd and 0.1 Å for Cu", "note": "The lattice lengths are the unstrained crystal's, and the bare levels the strained film's.", "bare_work_function_eV": 4.95}, "fit": "5 cells of PdCu₃(100) on 4 of BaHfN₂(001), with [02-1] along [100], in 68.0 Å² and 176 atoms; the film is strained by +0.6% and +0.6% in the plane and −0.7% along its normal", "values": {"electron_barrier_eV": 1.19, "hole_barrier_eV": 0.95, "work_of_separation_J_per_m2": 1.2, "shortest_distance_across_A": 1.94, "interface_dipole_eV": 3.38}, "standard_errors": {}, "definitions": {"electron_barrier_eV": "The substrate's conduction edge less the Fermi level.", "hole_barrier_eV": "The Fermi level less the substrate's valence edge.", "work_of_separation_J_per_m2": "The energy to part the interface into two relaxed slabs, with the film still strained.", "shortest_distance_across_A": "The shortest distance between an atom of the substrate and one of the film.", "interface_dipole_eV": "How far joining raises the film's levels against the substrate's, from where a common vacuum level puts them."}, "search": ["the learned potential PET-MAD, with D3's dispersion, relaxed 32 placings of 2 pairs of endings, and has a work of separation of 1.27 J/m² for this one", "BaHfN₂ ends, before relaxing and in one cell of its face, in BaN, Hf at 2.2 Å, N₂ at 2.9 Å", "PdCu₃ ends, before relaxing and in one cell of its face, in PdCu, Cu₂ at 1.8 Å"], "other_endings": ["in the same DFT with PdCu₃ ending in Cu₂, PdCu at 1.8 Å, which ranks 0.19 J/m² behind: electron barrier 1.22 eV, hole barrier 0.93 eV, dipole +3.05 eV and work of separation 1.02 J/m², with a bare work function of 4.64 eV for PdCu₃ and Cu–N nearest across (its joined cell's furthest atom, of Cu, moved 0.71 Å)"], "bonding": "shortest distance across 1.94 Å (Cu–N, the film's atom first); contacts within 1.17 times their covalent radii and 0.7 Å of both atoms' shortest: Cu–N 1.5 per nm² at 1.94 Å, Pd–N 2.9 per nm² at 2.17–2.28 Å, Pd–Ba 5.9 per nm² at 2.81–3.41 Å, Cu–Ba 5.9 per nm² at 2.95–3.25 Å", "structure": {"cell_A": [[8.246, 0.0, 0.0], [0.0, 8.246, 0.0], [0.0, 0.0, 51.2]], "symbols": "Ba N Hf N N Hf N Ba Ba N Hf N N Hf N Ba Ba N Hf N N Hf N Ba Ba N Hf N N Hf N Ba Ba N Hf N N Hf N Ba Ba N Hf N N Hf N Ba Ba N Hf N N Hf N Ba Ba N Hf N N Hf N Ba Ba N Hf N N Hf N Ba Ba N Hf N N Hf N Ba Ba N Hf N N Hf N Ba Ba N Hf N N Hf N Ba Cu Cu Pd Cu Cu Cu Pd Cu Cu Cu Pd Cu Cu Cu Pd Cu Cu Cu Pd Cu Cu Cu Pd Cu Cu Cu Pd Cu Cu Cu Pd Cu Cu Cu Pd Cu Cu Cu Pd Cu Cu Cu Pd Cu Cu Cu Pd Cu Cu Cu Pd Cu Cu Cu Pd Cu Cu Cu Pd Cu Cu Cu Pd Cu Cu Cu Pd Cu Cu Cu Pd Cu Cu Cu Pd Cu Cu Cu Pd Cu", "substrate_atoms": 96, "positions_from_the_learned_potential_A": [[0.0, 2.06, 6.76], [2.05, 8.24, 7.11], [2.06, 8.24, 9.07], [0.0, 8.24, 9.79], [2.06, 2.06, 9.79], [0.0, 2.06, 10.5], [0.0, 2.06, 12.48], [2.06, 0.0, 12.7], [0.0, 2.06, 15.23], [2.06, 0.0, 15.45], [2.06, 0.0, 17.43], [0.0, 0.0, 18.14], [2.06, 2.06, 18.14], [0.0, 2.06, 18.86], [0.0, 2.06, 20.84], [2.06, 0.0, 21.06], [0.0, 2.06, 23.59], [2.06, 0.0, 23.8], [2.05, 8.24, 25.78], [0.0, 8.24, 26.58], [2.04, 2.07, 26.49], [8.24, 2.09, 27.24], [8.21, 2.16, 29.21], [2.06, 0.05, 29.39], [0.0, 6.18, 6.76], [2.05, 4.12, 7.11], [2.06, 4.12, 9.07], [0.0, 4.12, 9.79], [2.06, 6.18, 9.79], [0.0, 6.18, 10.5], [0.0, 6.18, 12.48], [2.06, 4.12, 12.7], [0.0, 6.18, 15.23], [2.06, 4.12, 15.45], [2.06, 4.12, 17.43], [0.0, 4.12, 18.14], [2.06, 6.18, 18.14], [0.0, 6.18, 18.86], [0.0, 6.18, 20.84], [2.06, 4.12, 21.06], [0.0, 6.18, 23.59], [2.06, 4.12, 23.8], [2.06, 4.13, 25.78], [0.0, 4.13, 26.47], [2.06, 6.19, 26.49], [0.02, 6.16, 27.28], [0.08, 6.05, 29.24], [2.18, 4.03, 29.37], [4.13, 2.06, 6.76], [6.18, 8.24, 7.11], [6.18, 8.24, 9.07], [4.12, 8.24, 9.79], [6.19, 2.06, 9.79], [4.12, 2.06, 10.5], [4.12, 2.06, 12.48], [6.18, 0.0, 12.7], [4.12, 2.06, 15.23], [6.18, 0.0, 15.45], [6.18, 0.0, 17.43], [4.12, 0.0, 18.14], [6.18, 2.06, 18.14], [4.12, 2.06, 18.86], [4.12, 2.06, 20.84], [6.18, 0.0, 21.06], [4.12, 2.06, 23.59], [6.18, 0.0, 23.8], [6.21, 8.23, 25.79], [4.13, 8.23, 26.42], [6.21, 2.06, 26.44], [4.14, 2.05, 27.14], [4.16, 2.0, 29.06], [6.14, 0.02, 29.38], [4.13, 6.18, 6.76], [6.18, 4.12, 7.11], [6.18, 4.12, 9.07], [4.12, 4.12, 9.79], [6.19, 6.18, 9.79], [4.12, 6.18, 10.5], [4.12, 6.18, 12.48], [6.18, 4.12, 12.7], [4.12, 6.18, 15.23], [6.18, 4.12, 15.45], [6.18, 4.12, 17.43], [4.12, 4.12, 18.14], [6.18, 6.18, 18.14], [4.12, 6.18, 18.86], [4.12, 6.18, 20.84], [6.18, 4.12, 21.06], [4.12, 6.18, 23.59], [6.18, 4.12, 23.8], [6.19, 4.14, 25.78], [4.13, 4.15, 26.51], [6.19, 6.19, 26.56], [4.11, 6.22, 27.24], [4.07, 6.28, 29.21], [6.1, 4.16, 29.36], [4.71, 5.06, 44.44], [2.24, 5.88, 44.44], [3.88, 6.71, 42.69], [3.06, 4.23, 42.68], [4.7, 5.05, 40.88], [2.24, 5.88, 40.88], [3.89, 6.71, 39.09], [3.06, 4.23, 39.09], [4.71, 5.06, 37.27], [2.24, 5.88, 37.27], [3.88, 6.69, 35.5], [3.05, 4.23, 35.47], [4.69, 5.09, 33.71], [2.23, 5.88, 33.64], [3.88, 6.55, 31.43], [3.09, 4.24, 32.14], [6.36, 1.76, 44.44], [3.88, 2.58, 44.44], [5.53, 3.41, 42.69], [4.71, 0.93, 42.68], [6.35, 1.76, 40.88], [3.88, 2.58, 40.88], [5.54, 3.41, 39.09], [4.71, 0.94, 39.09], [6.36, 1.76, 37.27], [3.89, 2.58, 37.27], [5.56, 3.42, 35.47], [4.72, 0.94, 35.51], [6.39, 1.76, 33.69], [3.9, 2.55, 33.75], [5.52, 3.31, 31.95], [4.67, 0.86, 32.0], [1.41, 3.41, 44.44], [7.18, 4.23, 44.44], [0.59, 5.06, 42.69], [8.01, 2.58, 42.68], [1.41, 3.41, 40.88], [7.18, 4.23, 40.88], [0.59, 5.06, 39.09], [8.01, 2.58, 39.09], [1.41, 3.41, 37.27], [7.18, 4.23, 37.27], [0.59, 5.04, 35.47], [8.0, 2.6, 35.49], [1.3, 3.48, 33.56], [7.25, 4.22, 33.56], [0.35, 5.58, 31.32], [8.09, 2.37, 31.16], [3.06, 0.11, 44.44], [0.59, 0.93, 44.44], [2.23, 1.76, 42.69], [1.41, 7.53, 42.68], [3.05, 0.11, 40.88], [0.59, 0.93, 40.88], [2.24, 1.76, 39.09], [1.41, 7.53, 39.09], [3.06, 0.11, 37.27], [0.59, 0.94, 37.27], [2.22, 1.77, 35.47], [1.41, 7.53, 35.46], [3.13, 0.08, 33.71], [0.57, 1.07, 33.68], [2.29, 1.8, 31.95], [1.47, 7.61, 32.19], [8.01, 6.7, 44.44], [5.53, 7.53, 44.44], [7.18, 0.11, 42.69], [6.36, 5.88, 42.68], [8.0, 6.7, 40.88], [5.53, 7.53, 40.88], [7.18, 0.11, 39.09], [6.36, 5.88, 39.09], [8.01, 6.71, 37.27], [5.54, 7.53, 37.27], [7.19, 0.1, 35.46], [6.36, 5.88, 35.48], [8.01, 6.62, 33.69], [5.47, 7.51, 33.69], [7.21, 0.07, 32.0], [6.25, 5.89, 32.06]], "relaxed_positions_A": [[0.0, 2.06, 6.76], [2.05, 8.24, 7.11], [2.06, 8.24, 9.07], [0.0, 8.24, 9.79], [2.06, 2.06, 9.79], [0.0, 2.06, 10.5], [0.0, 2.06, 12.48], [2.06, 0.0, 12.7], [0.0, 2.06, 15.23], [2.06, 0.0, 15.45], [2.06, 0.0, 17.43], [0.0, 0.0, 18.14], [2.06, 2.06, 18.14], [0.0, 2.06, 18.86], [0.0, 2.06, 20.84], [2.06, 0.0, 21.06], [0.0, 2.06, 23.59], [2.06, 0.0, 23.8], [2.04, 8.24, 25.78], [-0.0, 8.24, 26.58], [2.03, 2.06, 26.48], [8.23, 2.08, 27.24], [8.21, 2.17, 29.23], [2.07, 0.04, 29.36], [0.0, 6.18, 6.76], [2.05, 4.12, 7.11], [2.06, 4.12, 9.07], [0.0, 4.12, 9.79], [2.06, 6.18, 9.79], [0.0, 6.18, 10.5], [0.0, 6.18, 12.48], [2.06, 4.12, 12.7], [0.0, 6.18, 15.23], [2.06, 4.12, 15.45], [2.06, 4.12, 17.43], [0.0, 4.12, 18.14], [2.06, 6.18, 18.14], [0.0, 6.18, 18.86], [0.0, 6.18, 20.84], [2.06, 4.12, 21.06], [0.0, 6.18, 23.59], [2.06, 4.12, 23.8], [2.06, 4.13, 25.78], [-0.0, 4.13, 26.48], [2.05, 6.19, 26.49], [0.01, 6.16, 27.27], [0.07, 6.05, 29.23], [2.19, 4.04, 29.36], [4.13, 2.06, 6.76], [6.18, 8.24, 7.11], [6.18, 8.24, 9.07], [4.12, 8.24, 9.79], [6.19, 2.06, 9.79], [4.12, 2.06, 10.5], [4.12, 2.06, 12.48], [6.18, 0.0, 12.7], [4.12, 2.06, 15.23], [6.18, 0.0, 15.45], [6.18, 0.0, 17.43], [4.12, 0.0, 18.14], [6.18, 2.06, 18.14], [4.12, 2.06, 18.86], [4.12, 2.06, 20.84], [6.18, 0.0, 21.06], [4.12, 2.06, 23.59], [6.18, 0.0, 23.8], [6.2, 8.23, 25.78], [4.12, 8.23, 26.41], [6.21, 2.06, 26.44], [4.13, 2.05, 27.12], [4.14, 1.99, 29.04], [6.12, 0.02, 29.36], [4.13, 6.18, 6.76], [6.18, 4.12, 7.11], [6.18, 4.12, 9.07], [4.12, 4.12, 9.79], [6.19, 6.18, 9.79], [4.12, 6.18, 10.5], [4.12, 6.18, 12.48], [6.18, 4.12, 12.7], [4.12, 6.18, 15.23], [6.18, 4.12, 15.45], [6.18, 4.12, 17.43], [4.12, 4.12, 18.14], [6.18, 6.18, 18.14], [4.12, 6.18, 18.86], [4.12, 6.18, 20.84], [6.18, 4.12, 21.06], [4.12, 6.18, 23.59], [6.18, 4.12, 23.8], [6.19, 4.14, 25.78], [4.12, 4.15, 26.5], [6.19, 6.18, 26.54], [4.11, 6.21, 27.22], [4.07, 6.28, 29.2], [6.1, 4.16, 29.35], [4.71, 5.05, 44.46], [2.24, 5.88, 44.46], [3.89, 6.7, 42.71], [3.06, 4.23, 42.71], [4.71, 5.05, 40.9], [2.24, 5.88, 40.9], [3.89, 6.71, 39.11], [3.07, 4.23, 39.11], [4.71, 5.06, 37.29], [2.24, 5.88, 37.29], [3.87, 6.7, 35.52], [3.06, 4.22, 35.48], [4.68, 5.1, 33.72], [2.23, 5.88, 33.64], [3.89, 6.56, 31.46], [3.09, 4.24, 32.16], [6.36, 1.76, 44.46], [3.89, 2.58, 44.46], [5.54, 3.41, 42.71], [4.71, 0.93, 42.71], [6.36, 1.75, 40.9], [3.89, 2.58, 40.9], [5.54, 3.41, 39.11], [4.71, 0.93, 39.11], [6.36, 1.76, 37.29], [3.89, 2.58, 37.29], [5.56, 3.42, 35.48], [4.73, 0.93, 35.52], [6.41, 1.76, 33.69], [3.9, 2.55, 33.77], [5.51, 3.34, 31.97], [4.71, 0.89, 32.04], [1.41, 3.4, 44.46], [7.19, 4.23, 44.46], [0.59, 5.05, 42.71], [8.01, 2.58, 42.71], [1.41, 3.4, 40.9], [7.19, 4.23, 40.9], [0.59, 5.06, 39.11], [8.01, 2.58, 39.11], [1.42, 3.41, 37.29], [7.19, 4.23, 37.29], [0.6, 5.04, 35.49], [8.01, 2.59, 35.5], [1.31, 3.47, 33.57], [7.26, 4.21, 33.58], [0.35, 5.57, 31.33], [8.1, 2.32, 31.16], [3.06, 0.11, 44.46], [0.59, 0.93, 44.46], [2.24, 1.76, 42.71], [1.41, 7.53, 42.71], [3.06, 0.11, 40.9], [0.59, 0.93, 40.9], [2.24, 1.76, 39.11], [1.42, 7.53, 39.11], [3.07, 0.11, 37.29], [0.59, 0.93, 37.29], [2.23, 1.77, 35.49], [1.41, 7.54, 35.46], [3.12, 0.07, 33.71], [0.58, 1.08, 33.67], [2.32, 1.8, 31.93], [1.46, 7.62, 32.19], [8.01, 6.7, 44.46], [5.54, 7.53, 44.46], [7.19, 0.11, 42.71], [6.36, 5.88, 42.71], [8.01, 6.7, 40.9], [5.54, 7.53, 40.9], [7.19, 0.11, 39.11], [6.36, 5.88, 39.11], [8.01, 6.71, 37.29], [5.54, 7.53, 37.29], [7.2, 0.1, 35.47], [6.37, 5.88, 35.49], [8.03, 6.61, 33.71], [5.46, 7.51, 33.7], [7.21, 0.04, 32.01], [6.25, 5.88, 32.1]], "largest_force_eV_per_A": 0.032}, "run_times": ["structure search with the learned potential PET-MAD and D3 (176 atoms): 381 s on 16 vCPUs (AMD EPYC).", "r²SCAN+rVV10 potentials and edges of a bulk crystal in our DFT code (8 atoms): 6 s on 16 vCPUs (AMD EPYC).", "HSE06 band edges of a bulk crystal in our DFT code (8 atoms): 8 s on 16 vCPUs (Intel Xeon).", "r²SCAN+rVV10 relaxation of a slab in our DFT code, 5 runs (80 to 176 atoms): 60 to 1,762 s each on 16 vCPUs (Intel Xeon).", "r²SCAN+rVV10 single point of a slab in our DFT code, 2 runs (176 atoms): 643 to 697 s each on 60 vCPUs (Intel Xeon).", "r²SCAN+rVV10 single point of a slab in our DFT code, 3 runs (80 to 96 atoms): 56 to 342 s each on 16 vCPUs (Intel Xeon)."]}